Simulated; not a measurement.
{"series": "Ni at the Σ7 (321)[-111] symmetric tilt boundary of bcc metals", "what_changes": "the host", "about": "These values are gathered from the members' own records, and the series may have further members that aren't given here. A pair of members is compared in the methods that have both. The methods disagree on it if two put it in opposite orders, each by more than any stated margin, and it's otherwise too close to tell if one is within that margin. Signs are counted likewise. A percentage is null where the mean size is within the margin. Agreement between methods doesn't show that they're right.", "quantities": [{"quantity": "segregation energy, in eV: the guest's lowest form at the boundary less its lowest in the bulk, so negative where it's bound", "methods_and_checks": ["r²SCAN relaxations, from a learned potential's search, with the other methods as single points on those structures, scaled to their own lattices. They're at 0 K, with one guest in a small periodic cell. In our tests on 14 cases in metals, twice the area moved the lowest segregation energy by 0.04 eV on average (6% of the mean size, and at most 0.20 eV), and the change in the work of separation by 0.05 eV on average (5% of the mean size, and at most 0.39 eV). Harder searches on other potentials found a form over 0.05 eV lower, in the bulk or at the boundary, in none of 40 random cases, and on the faces in 1 of 40. This sort missed its lab check, of segregation energies in metals. Differences between guests' enthalpies in one metal were off by 0.43 eV, or 139% of their measured size. The median of three of our higher-energy boundaries stood for a polycrystal. Ours is the lowest site's energy at 0 K, while a measurement is made hot, and averages over many sites."], "members": [{"member": "Mo", "r²SCAN": -1.35, "PBEsol": -1.29, "RPBE": -1.17}, {"member": "W", "r²SCAN": -1.43, "PBEsol": -1.36, "RPBE": -1.23}], "agreement": {"margin": 0.05, "all methods": {"on_each_member's_sign": {"agree": 2, "disagree": 0}, "on_each_pair's_order": {"agree": 1, "disagree": 0}}, "PBEsol against r²SCAN": {"on_each_member's_sign": {"agree": 2, "disagree": 0}, "on_each_pair's_order": {"agree": 1, "disagree": 0}, "mean_difference": 0.065, "mean_absolute_difference_as_percent_of_the_mean_size": 4.7, "mean_absolute_difference_in_changes_between_members_as_percent_of_their_mean_size": 12.5}, "RPBE against r²SCAN": {"on_each_member's_sign": {"agree": 2, "disagree": 0}, "on_each_pair's_order": {"agree": 1, "disagree": 0}, "mean_difference": 0.19, "mean_absolute_difference_as_percent_of_the_mean_size": 13.7, "mean_absolute_difference_in_changes_between_members_as_percent_of_their_mean_size": 25.0}}}, {"quantity": "change in the ideal work of separation, in eV for each guest, when the boundary is parted into two free faces, with the guest in its lowest form on or just under either face", "methods_and_checks": ["r²SCAN relaxations, from a learned potential's search, with the other methods as single points on those structures, scaled to their own lattices. They're at 0 K, with one guest in a small periodic cell. In our tests on 14 cases in metals, twice the area moved the lowest segregation energy by 0.04 eV on average (6% of the mean size, and at most 0.20 eV), and the change in the work of separation by 0.05 eV on average (5% of the mean size, and at most 0.39 eV). Harder searches on other potentials found a form over 0.05 eV lower, in the bulk or at the boundary, in none of 40 random cases, and on the faces in 1 of 40. This sort passed its lab check, of the sign of a guest's effect on cohesion in metals. Most of those measurements are loose, and the size of the change is unchecked."], "members": [{"member": "Mo", "r²SCAN": 0.09, "PBEsol": 0.08, "RPBE": -0.03}, {"member": "W", "r²SCAN": -0.22, "PBEsol": -0.21, "RPBE": -0.31}], "agreement": {"margin": 0.05, "all methods": {"on_each_member's_sign": {"agree": 1, "disagree": 0, "too_close_to_tell": 1}, "on_each_pair's_order": {"agree": 1, "disagree": 0}}, "PBEsol against r²SCAN": {"on_each_member's_sign": {"agree": 2, "disagree": 0}, "on_each_pair's_order": {"agree": 1, "disagree": 0}, "mean_difference": 0.0, "mean_absolute_difference_as_percent_of_the_mean_size": 6.5, "mean_absolute_difference_in_changes_between_members_as_percent_of_their_mean_size": 6.5}, "RPBE against r²SCAN": {"on_each_member's_sign": {"agree": 1, "disagree": 0, "too_close_to_tell": 1}, "on_each_pair's_order": {"agree": 1, "disagree": 0}, "mean_difference": -0.105, "mean_absolute_difference_as_percent_of_the_mean_size": 67.7, "mean_absolute_difference_in_changes_between_members_as_percent_of_their_mean_size": 9.7}}}]}